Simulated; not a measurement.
{"material": "C2/m Ni₃Sn₄(001) on Pn-3m SiC₂N₄(110)", "family": "metals on semiconductors and insulators", "design": {"substrate": "SiC2N4", "film": "Ni3Sn4", "fit": 1}, "method": "One abrupt interface between two stoichiometric slabs in vacuum, at 0 K, with the film strained to the substrate. Indices are on the axes of each space group's standard setting. Each crystal was relaxed beforehand in r²SCAN+rVV10 in VASP. The learned potential PET-MAD ranked its faces and endings, and with D3 chose the arrangement, and but for magnetic metals and some other magnets set the film's thinning and inner displacements and each slab's far face, which DFT holds as they are. r²SCAN+rVV10 in our DFT code (PAW, 480 eV, dipole correction) relaxed up to 6 Å on each side of the interface, and the same atoms of each slab alone, for up to three pairs of endings. The values are those of the pair with the highest work of separation less the cost of its two cuts, which is the potential's less what the bare slabs gain in DFT. Band edges are those of the unstrained bulk crystals in HSE06, plus any spin–orbit shift from r²SCAN in VASP, lined up by the atoms' potentials in each slab's middle, and followed to the interface along any field there.", "check_against_measurements": {"summary": "The barriers were compared with published measurements on 249 pairs, whatever face was measured and with a pair's two barriers related by its measured gap, and were 0.45 eV off for electrons and 0.53 for holes (root mean square), with the largest misses on wide gaps. Their differences between two substrates under one metal beat predicting none, though for electrons only narrowly without the gaps of over 5 eV, but those between two metals on one substrate didn't: they were 0.44 eV off against 0.38, though 70% of those measured at 0.2 eV or more had the right sign. The works were compared with those of 62 pairs, mostly from liquid drops on ceramics or glass and then raised by 28% (the median by which the solid metals' calculated surface energies exceed their liquids' measured surface tensions), and were 0.76 J/m² too high on average, most of all on nitrides, SiC and diamond, and their differences were worse than predicting none (1.04 against 0.54 J/m²). The dipole is unchecked. Where two metals' barriers were calculated to differ by 0.65 eV or more, the measured difference was typically a third of that, so a ranking of metals is the calculation's, and may not hold in real contacts. The 25 electron barriers that were calculated at 0.6 eV or less, with 1.5 eV or more for holes, were 0.5 eV too low on average. About a fifth of the library was added after this comparison: most of its magnets, ordered alloys and semimetals, every crystal of over 24 atoms, and those with Pr, Nd or a noble gas. Eleven electron barriers with those metals, seven of them Cr's, were then 0.77 eV off, or 0.43 without Cr on BN, which was 2.2 eV too low. Three more were stopped unfinished.", "properties": {"electron barrier": {"bar": "missed, with an error in a change of substrate of 0.63 eV, against a bar of 0.40 and 1.31 for predicting no change", "least_change_taken_as_resolved": "0.65 eV"}, "hole barrier": {"bar": "missed, with an error in a change of substrate of 0.80 eV, against a bar of 0.40 and 1.71 for predicting no change", "least_change_taken_as_resolved": "0.8 eV"}}, "failed": {"a barrier's change between two metals on one substrate": "an error of 0.44 eV, against a bar of 0.40 and 0.38 for predicting no change", "work of separation": "an error in a change of 1.04 J/m², against a bar of 0.45 and 0.54 for predicting no change"}}, "known_limit": "Against measurements of liquid metals on crystals with a gap, this method's works of separation did worse than predicting no change. They are those of ideal, clean faces, and can be many times the measured ones, above all on diamond, SiC and nitrides.", "warnings": ["Nothing tests how far the two crystals would react in time, or whether this interface could be grown. Other faces, endings or oxygen contents can give very different values."], "caution": "Some of these results are doubtful; see the notes after them.", "substrate": {"formula": "SiC2N4", "space_group": "Pn-3m", "lattice_lengths_A": [6.639, 6.639, 6.639], "face": "(110)", "cells_in_the_ending": 1, "outer_planes_before_relaxing": "N, C at 1.0 Å, N at 2.0 Å (the cut goes through a plane of N₂, and leaves it partly filled, with N)", "on_the_relaxed_bare_face": "each element's outermost atom lies at a depth of 0.0 Å for N, 0.1 Å for C and 0.8 Å for Si", "hse06_gap_eV": 5.56, "r2scan_rvv10_gap_without_spin_orbit_coupling_eV": 4.79, "spin_orbit_coupling_included": false, "bare_ionisation_energy_eV": 7.77, "bare_electron_affinity_eV": 2.21}, "film": {"formula": "Ni3Sn4", "space_group": "C2/m", "lattice_lengths_A": [12.135, 4.041, 5.201], "face": "(001)", "cells_in_the_ending": 1, "outer_planes_before_relaxing": "NiSn, Sn at 0.7 Å, Ni at 1.7 Å, Sn at 2.6 Å", "on_the_relaxed_bare_face": "each element's outermost atom lies at a depth of 0.0 Å for Sn and 0.1 Å for Ni", "note": "The lattice lengths are the unstrained crystal's, and the bare levels the strained film's.", "bare_work_function_eV": 4.43}, "fit": "5 cells of Ni₃Sn₄(001) on 2 of SiC₂N₄(110), with [1-10] along [001], in 124.7 Å² and 217 atoms; the film is strained by +3.8% and −2.0% in the plane and −0.1% along its normal", "values": {"electron_barrier_eV": 3.32, "hole_barrier_eV": 2.24, "work_of_separation_J_per_m2": 0.41, "shortest_distance_across_A": 2.0, "interface_dipole_eV": -1.1}, "standard_errors": {"electron_barrier_eV": 0.12, "hole_barrier_eV": 0.12, "interface_dipole_eV": 0.12}, "definitions": {"electron_barrier_eV": "The substrate's conduction edge less the Fermi level.", "hole_barrier_eV": "The Fermi level less the substrate's valence edge.", "work_of_separation_J_per_m2": "The energy to part the interface into two relaxed slabs, with the film still strained.", "shortest_distance_across_A": "The shortest distance between an atom of the substrate and one of the film.", "interface_dipole_eV": "How far joining raises the film's levels against the substrate's, from where a common vacuum level puts them.", "standard_errors": "Rough allowances for tied endings, a field in a slab, charge in r²SCAN's bands or a semimetal's gap on the k-mesh. They aren't statistical, and leave out the method's own error."}, "search": ["the learned potential PET-MAD, with D3's dispersion, relaxed 32 placings, and has a work of separation of 0.22 J/m² for this one", "SiC₂N₄ ends, before relaxing and in one cell of its face, in N, C at 1.0 Å, N at 2.0 Å (the cut goes through a plane of N₂, and leaves it partly filled, with N)", "Ni₃Sn₄ ends, before relaxing and in one cell of its face, in NiSn, Sn at 0.7 Å, Ni at 1.7 Å, Sn at 2.6 Å"], "other_endings": [], "bonding": "shortest distance across 2.00 Å (Ni–N, the film's atom first); contacts within 1.17 times their covalent radii and 0.7 Å of both atoms' shortest: Ni–N 2.4 per nm² at 2.00–2.07 Å, Sn–N 1.6 per nm² at 2.15–2.30 Å, Ni–C 0.8 per nm² at 2.33 Å, Sn–Si 0.8 per nm² at 2.77 Å", "structure": {"cell_A": [[6.639, 0.0, 0.0], [0.0, 18.779, 0.0], [0.0, 0.0, 48.0]], "symbols": "N C N Si Si C C N N N N N N C C N N Si Si C C N N N N N N C C N N Si Si C C N N N N N N C C N N Si Si C C N N N N N C N N C N Si Si C C N N N N N N C C N N Si Si C C N N N N N N C C N N Si Si C C N N N N N N C C N N Si Si C C N N N N N C N Ni Sn Sn Ni Sn Sn Ni Ni Sn Sn Ni Sn Sn Ni Ni Sn Sn Ni Sn Sn Ni Ni Sn Sn Ni Sn Sn Ni Ni Sn Sn Ni Sn Sn Ni Ni Sn Sn Ni Sn Sn Ni Ni Sn Sn Ni Sn Sn Ni Ni Sn Sn Ni Sn Sn Ni Ni Sn Sn Ni Sn Sn Ni Ni Sn Sn Ni Sn Sn Ni Ni Sn Sn Ni Sn Sn Ni Ni Sn Sn Ni Sn Sn Ni Ni Sn Sn Ni Sn Sn Ni Ni Sn Sn Ni Sn Sn Ni Ni Sn Sn Ni Sn Sn Ni", "substrate_atoms": 112, "positions_from_the_learned_potential_A": [[1.83, 4.97, 7.26], [1.46, 5.06, 8.37], [1.13, 5.14, 9.6], [6.59, 5.15, 10.7], [3.69, 0.44, 11.23], [4.73, 7.36, 10.83], [5.07, 2.67, 10.6], [3.88, 8.24, 11.08], [5.46, 6.46, 10.62], [4.66, 1.5, 10.48], [5.55, 3.74, 10.67], [2.43, 1.0, 12.13], [0.52, 5.23, 12.29], [1.7, 0.45, 12.96], [1.46, 4.98, 13.02], [0.97, 0.0, 13.77], [2.35, 4.69, 13.77], [0.0, 0.0, 15.13], [3.32, 4.69, 15.13], [4.98, 2.35, 15.13], [4.98, 7.04, 15.13], [4.29, 3.33, 15.13], [5.67, 1.37, 15.13], [4.29, 6.06, 15.13], [5.67, 8.02, 15.13], [2.35, 4.69, 16.5], [0.97, 0.0, 16.5], [1.66, 4.69, 17.48], [1.66, 0.0, 17.48], [0.97, 4.69, 18.46], [2.35, 0.0, 18.46], [0.0, 4.69, 19.83], [3.32, 0.0, 19.83], [4.98, 7.04, 19.83], [4.98, 2.35, 19.83], [4.29, 8.02, 19.83], [5.67, 6.06, 19.83], [4.29, 1.37, 19.83], [5.67, 3.33, 19.83], [2.34, 18.73, 21.21], [0.97, 4.69, 21.25], [1.33, 0.3, 21.75], [1.82, 4.46, 22.04], [0.29, 0.64, 22.29], [2.69, 4.15, 22.89], [0.03, 0.8, 23.96], [3.81, 5.21, 23.49], [5.58, 3.45, 24.22], [4.32, 7.77, 23.48], [5.16, 4.64, 24.25], [6.05, 2.37, 24.21], [3.53, 6.82, 23.37], [5.01, 8.72, 23.54], [1.39, 0.56, 24.88], [2.33, 1.25, 25.31], [2.81, 10.02, 25.73], [1.83, 14.36, 7.26], [1.46, 14.45, 8.37], [1.13, 14.53, 9.6], [6.59, 14.54, 10.7], [3.69, 9.83, 11.23], [4.73, 16.75, 10.83], [5.07, 12.06, 10.6], [3.88, 17.63, 11.08], [5.46, 15.85, 10.62], [4.66, 10.89, 10.48], [5.55, 13.13, 10.67], [2.43, 10.39, 12.13], [0.52, 14.62, 12.29], [1.7, 9.84, 12.96], [1.46, 14.37, 13.02], [0.97, 9.39, 13.77], [2.35, 14.08, 13.77], [0.0, 9.39, 15.13], [3.32, 14.08, 15.13], [4.98, 11.74, 15.13], [4.98, 16.43, 15.13], [4.29, 12.72, 15.13], [5.67, 10.76, 15.13], [4.29, 15.45, 15.13], [5.67, 17.41, 15.13], [2.35, 14.08, 16.5], [0.97, 9.39, 16.5], [1.66, 14.08, 17.48], [1.66, 9.39, 17.48], [0.97, 14.08, 18.46], [2.35, 9.39, 18.46], [0.0, 14.08, 19.83], [3.32, 9.39, 19.83], [4.98, 16.43, 19.83], [4.98, 11.74, 19.83], [4.29, 17.41, 19.83], [5.67, 15.45, 19.83], [4.29, 10.76, 19.83], [5.67, 12.72, 19.83], [2.33, 9.36, 21.21], [0.97, 14.12, 21.25], [1.3, 9.78, 21.66], [1.79, 14.62, 21.95], [0.26, 10.19, 22.14], [2.56, 15.18, 22.73], [6.24, 9.91, 23.67], [4.09, 14.93, 23.34], [4.94, 12.39, 24.07], [5.08, 17.35, 24.28], [4.35, 13.47, 24.08], [5.49, 11.34, 24.19], [4.68, 16.19, 24.25], [5.45, 18.48, 24.41], [0.67, 9.3, 24.8], [1.77, 9.71, 25.22], [3.26, 1.86, 25.75], [2.02, 14.69, 40.65], [4.19, 16.05, 40.74], [6.43, 13.33, 40.26], [4.17, 13.98, 39.26], [1.85, 14.69, 38.21], [5.33, 15.72, 37.7], [6.29, 13.31, 37.52], [0.74, 15.05, 35.89], [3.09, 16.38, 35.8], [5.19, 13.67, 35.14], [2.9, 14.35, 34.21], [0.62, 15.04, 33.28], [4.04, 16.08, 32.62], [5.06, 13.66, 32.53], [6.17, 15.4, 30.89], [0.5, 12.98, 30.72], [3.97, 14.03, 30.21], [1.66, 14.75, 29.16], [6.04, 15.4, 28.15], [2.95, 16.44, 27.66], [3.79, 14.04, 27.76], [3.34, 18.44, 40.65], [5.52, 1.03, 40.74], [1.12, 17.09, 40.26], [5.5, 17.74, 39.26], [3.18, 18.45, 38.21], [0.02, 0.7, 37.7], [0.98, 17.07, 37.52], [2.07, 0.03, 35.89], [4.42, 1.36, 35.8], [6.52, 17.43, 35.14], [4.23, 18.11, 34.21], [1.94, 0.02, 33.28], [5.37, 1.06, 32.62], [6.39, 17.41, 32.53], [0.83, 0.38, 30.9], [1.81, 16.76, 30.72], [5.28, 17.78, 30.22], [2.97, 18.5, 29.14], [0.7, 0.34, 28.17], [4.23, 1.42, 27.61], [5.12, 17.8, 27.77], [4.67, 3.42, 40.65], [0.21, 4.79, 40.74], [2.45, 2.06, 40.26], [0.19, 2.71, 39.26], [4.51, 3.42, 38.21], [1.35, 4.45, 37.7], [2.31, 2.05, 37.52], [3.4, 3.78, 35.89], [5.75, 5.11, 35.8], [1.21, 2.4, 35.14], [5.56, 3.08, 34.21], [3.27, 3.77, 33.28], [0.06, 4.82, 32.62], [1.08, 2.39, 32.53], [2.16, 4.12, 30.91], [3.11, 1.72, 30.73], [6.59, 2.75, 30.22], [4.27, 3.45, 29.15], [2.01, 4.11, 28.18], [5.58, 5.11, 27.64], [6.45, 2.73, 27.78], [6.0, 7.17, 40.65], [1.54, 8.54, 40.74], [3.78, 5.82, 40.26], [1.52, 6.47, 39.26], [5.83, 7.18, 38.21], [2.68, 8.21, 37.7], [3.64, 5.8, 37.52], [4.72, 7.54, 35.89], [0.43, 8.87, 35.8], [2.53, 6.16, 35.14], [0.25, 6.84, 34.21], [4.6, 7.53, 33.28], [1.39, 8.57, 32.62], [2.41, 6.15, 32.53], [3.5, 7.88, 30.89], [4.45, 5.46, 30.73], [1.28, 6.5, 30.22], [5.6, 7.18, 29.16], [3.34, 7.77, 28.16], [0.29, 8.87, 27.73], [1.11, 6.49, 27.77], [0.69, 10.93, 40.65], [2.86, 12.3, 40.74], [5.1, 9.57, 40.26], [2.85, 10.23, 39.26], [0.52, 10.93, 38.21], [4.0, 11.96, 37.7], [4.96, 9.56, 37.52], [6.05, 11.3, 35.89], [1.76, 12.63, 35.8], [3.86, 9.92, 35.14], [1.58, 10.6, 34.21], [5.93, 11.28, 33.28], [2.72, 12.33, 32.62], [3.74, 9.9, 32.53], [4.84, 11.65, 30.91], [5.81, 9.23, 30.73], [2.7, 10.25, 30.12], [0.37, 10.96, 29.12], [4.77, 11.71, 28.18], [1.63, 12.67, 27.67], [2.58, 10.26, 27.62]], "relaxed_positions_A": [[1.83, 4.97, 7.26], [1.46, 5.06, 8.37], [1.13, 5.14, 9.6], [6.59, 5.15, 10.7], [3.69, 0.44, 11.23], [4.73, 7.36, 10.83], [5.07, 2.67, 10.6], [3.88, 8.24, 11.08], [5.46, 6.46, 10.62], [4.66, 1.5, 10.48], [5.55, 3.74, 10.67], [2.43, 1.0, 12.13], [0.52, 5.23, 12.29], [1.7, 0.45, 12.96], [1.46, 4.98, 13.02], [0.97, 0.0, 13.77], [2.35, 4.69, 13.77], [0.0, 0.0, 15.13], [3.32, 4.69, 15.13], [4.98, 2.35, 15.13], [4.98, 7.04, 15.13], [4.29, 3.33, 15.13], [5.67, 1.37, 15.13], [4.29, 6.06, 15.13], [5.67, 8.02, 15.13], [2.35, 4.69, 16.5], [0.97, 0.0, 16.5], [1.66, 4.69, 17.48], [1.66, 0.0, 17.48], [0.97, 4.69, 18.46], [2.35, 0.0, 18.46], [0.0, 4.69, 19.83], [3.32, 0.0, 19.83], [4.98, 7.04, 19.83], [4.98, 2.35, 19.83], [4.29, 8.02, 19.83], [5.67, 6.06, 19.83], [4.29, 1.37, 19.83], [5.67, 3.33, 19.83], [2.26, 18.75, 21.14], [1.01, 4.69, 21.2], [1.16, -0.02, 21.61], [1.72, 4.8, 22.17], [0.05, -0.02, 22.14], [2.4, 4.87, 23.17], [-0.02, 0.41, 23.8], [3.97, 5.18, 23.82], [5.59, 2.99, 23.55], [4.59, 7.85, 23.09], [5.01, 3.97, 23.15], [6.24, 2.06, 23.99], [4.44, 6.66, 23.07], [4.7, 9.06, 23.03], [1.51, 0.15, 24.46], [2.4, 1.0, 24.6], [2.64, 10.36, 24.71], [1.83, 14.36, 7.26], [1.46, 14.45, 8.37], [1.13, 14.53, 9.6], [6.59, 14.54, 10.7], [3.69, 9.83, 11.23], [4.73, 16.75, 10.83], [5.07, 12.06, 10.6], [3.88, 17.63, 11.08], [5.46, 15.85, 10.62], [4.66, 10.89, 10.48], [5.55, 13.13, 10.67], [2.43, 10.39, 12.13], [0.52, 14.62, 12.29], [1.7, 9.84, 12.96], [1.46, 14.37, 13.02], [0.97, 9.39, 13.77], [2.35, 14.08, 13.77], [0.0, 9.39, 15.13], [3.32, 14.08, 15.13], [4.98, 11.74, 15.13], [4.98, 16.43, 15.13], [4.29, 12.72, 15.13], [5.67, 10.76, 15.13], [4.29, 15.45, 15.13], [5.67, 17.41, 15.13], [2.35, 14.08, 16.5], [0.97, 9.39, 16.5], [1.66, 14.08, 17.48], [1.66, 9.39, 17.48], [0.97, 14.08, 18.46], [2.35, 9.39, 18.46], [0.0, 14.08, 19.83], [3.32, 9.39, 19.83], [4.98, 16.43, 19.83], [4.98, 11.74, 19.83], [4.29, 17.41, 19.83], [5.67, 15.45, 19.83], [4.29, 10.76, 19.83], [5.67, 12.72, 19.83], [2.26, 9.38, 21.14], [0.94, 14.0, 21.2], [1.25, 9.91, 21.54], [1.51, 14.37, 22.19], [0.24, 10.43, 21.97], [2.14, 14.69, 23.17], [5.93, 10.16, 23.35], [3.92, 14.72, 23.07], [4.8, 12.65, 24.26], [4.83, 17.24, 24.12], [4.26, 13.71, 24.62], [5.36, 11.67, 23.86], [4.14, 16.34, 23.77], [5.48, 18.18, 24.62], [0.32, 9.5, 24.56], [1.52, 9.97, 24.62], [3.29, 1.79, 24.8], [1.94, 14.76, 39.68], [4.12, 16.13, 39.77], [6.35, 13.41, 39.29], [4.1, 14.06, 38.29], [1.77, 14.77, 37.24], [5.25, 15.8, 36.72], [6.21, 13.39, 36.54], [0.66, 15.13, 34.91], [3.01, 16.46, 34.82], [5.11, 13.75, 34.17], [2.83, 14.43, 33.24], [0.54, 15.12, 32.3], [3.97, 16.16, 31.65], [4.99, 13.73, 31.55], [6.12, 15.47, 29.91], [0.44, 13.06, 29.76], [3.98, 14.1, 29.11], [1.67, 14.82, 28.2], [6.04, 15.52, 27.22], [2.96, 16.51, 26.75], [3.76, 14.05, 26.53], [3.27, 18.52, 39.68], [5.44, 1.11, 39.77], [1.04, 17.16, 39.29], [5.42, 17.81, 38.29], [3.1, 18.52, 37.24], [-0.06, 0.77, 36.72], [0.9, 17.15, 36.54], [1.99, 0.1, 34.91], [4.34, 1.43, 34.82], [6.44, 17.5, 34.17], [4.15, 18.18, 33.24], [1.87, 0.09, 32.3], [5.3, 1.14, 31.65], [6.31, 17.49, 31.55], [0.75, 0.47, 29.96], [1.76, 16.85, 29.76], [5.26, 17.84, 29.16], [2.96, 18.59, 28.18], [0.7, 0.57, 27.33], [4.18, 1.55, 26.75], [5.19, 18.0, 26.65], [4.6, 3.49, 39.68], [0.13, 4.86, 39.77], [2.37, 2.14, 39.29], [0.11, 2.79, 38.29], [4.43, 3.5, 37.24], [1.27, 4.53, 36.72], [2.23, 2.12, 36.54], [3.32, 3.86, 34.91], [5.67, 5.19, 34.82], [1.13, 2.48, 34.17], [5.48, 3.16, 33.24], [3.19, 3.85, 32.3], [-0.02, 4.89, 31.65], [1.0, 2.47, 31.55], [2.05, 4.2, 29.93], [3.04, 1.82, 29.79], [6.5, 2.87, 29.23], [4.18, 3.59, 28.19], [1.91, 4.22, 27.22], [5.07, 5.23, 26.36], [6.35, 2.95, 26.76], [5.92, 7.25, 39.68], [1.46, 8.62, 39.77], [3.7, 5.89, 39.29], [1.44, 6.55, 38.29], [5.76, 7.25, 37.24], [2.6, 8.28, 36.72], [3.56, 5.88, 36.54], [4.65, 7.62, 34.91], [0.36, 8.95, 34.82], [2.46, 6.24, 34.17], [0.17, 6.92, 33.24], [4.52, 7.61, 32.3], [1.31, 8.65, 31.65], [2.33, 6.22, 31.55], [3.37, 7.95, 29.89], [4.32, 5.56, 29.78], [1.12, 6.55, 29.24], [5.38, 7.2, 28.11], [3.09, 7.83, 27.19], [0.1, 8.93, 26.77], [0.79, 6.48, 26.8], [0.61, 11.01, 39.68], [2.79, 12.38, 39.77], [5.03, 9.65, 39.29], [2.77, 10.3, 38.29], [0.45, 11.01, 37.24], [3.93, 12.04, 36.72], [4.89, 9.63, 36.54], [5.98, 11.37, 34.91], [1.69, 12.7, 34.82], [3.79, 9.99, 34.17], [1.5, 10.67, 33.24], [5.85, 11.36, 32.3], [2.64, 12.4, 31.65], [3.66, 9.98, 31.55], [4.79, 11.72, 29.94], [5.67, 9.27, 29.78], [2.57, 10.32, 29.2], [0.26, 10.99, 28.2], [4.64, 11.66, 27.31], [1.49, 12.77, 26.77], [2.44, 10.38, 26.72]], "largest_force_eV_per_A": 0.075}, "notes_on_the_results": {"warnings": ["The slab of SiC₂N₄ carries a field, by which its levels are put 0.77 eV higher at the interface than in its middle. The values are less sure for that.", "Alone, the slab of SiC₂N₄ has states deep in its gap, as a face that isn't fully reconstructed does. Its bare levels, the dipole and the work may therefore be far from a real surface's, and so may the line-up where the crystals hardly bond.", "The joined cell has rearranged, moving an atom of N in SiC₂N₄ by 3.7 Å, and another search could end elsewhere.", "Alone, the slab of SiC₂N₄ has rearranged, moving an atom of N by 4.3 Å. Its bare levels are that slab's, and the work is measured against it."]}, "run_times": ["structure search with the learned potential PET-MAD and D3 (217 atoms): 1,071 s on 16 vCPUs (AMD EPYC).", "r²SCAN+rVV10 potentials and edges of a bulk crystal in our DFT code (14 atoms): 5 s on 16 vCPUs (AMD EPYC).", "HSE06 band edges of a bulk crystal in our DFT code (14 atoms): 7 s on 16 vCPUs (AMD EPYC).", "r²SCAN+rVV10 relaxation of a slab in our DFT code, 5 runs (105 to 217 atoms): 268 to 3,877 s each on 16 vCPUs (AMD EPYC).", "r²SCAN+rVV10 single point of a slab in our DFT code (217 atoms): 281 s on 60 vCPUs (AMD EPYC).", "r²SCAN+rVV10 single point of a slab in our DFT code, 2 runs (105 to 112 atoms): 95 to 194 s each on 16 vCPUs (AMD EPYC)."]}